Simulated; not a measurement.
{"title": "Ordered monolayers of R–SH (R = butyl) on bare β-Mo₂N(001), with an N-rich top layer", "method": "Plane-wave PAW DFT in VASP 6.6.1, at 0 K with no vibrations. rev-vdW-DF2 relaxed the structures, and r²SCAN+rVV10, optB88-vdW and BEEF-vdW are single points on those. The three vdW-DFs use VASP's recommended PAW datasets at 500 eV, and r²SCAN+rVV10 harder ones at 600 eV. The single points have real-space projectors, a dipole correction and on a metal a finer mesh of k-points than the relaxations. Smearing is Gaussian, of 0.15 eV on a metal and otherwise 0.03, and energies are extrapolated to none. At each density, rigid molecules with extended chains were packed from random starts, the learned potential PET-MAD-S with D3 relaxed and varied the best of those, and DFT relaxed the lowest few. The free molecule is the lowest of up to four conformers, with its chain extended.", "known_errors": "This kind of calculation missed our marks against measured monolayers, each of which was compared at its measured density, or else at the one with the lowest energy per molecule. For 33 layers the change of work function was off by 0.5 to 0.6 eV (69 to 87%, by the functional), mostly too negative, which is about as poor as guessing one value. Only 8 of those were measured from a clean face, and there rev-vdW-DF2 was off by 0.4 eV (56%). The tilts of 22 were off by 23° (109%), mostly too large. The thicknesses of 13 were off by 18%, and the densities of 18 by 19%, both mostly too small. The energies are unchecked. A second, harder search of 55 random layers found a packing over 0.1 eV lower for 3 of them, by up to 0.3 eV (16%). It moved their changes of work function, which depend strongly on the packing, by about 0.14 eV (12%) on average, and by up to 1.6 eV. Finer k-points moved 16 layers' energies by at most 0.02 eV (0.3% on average). The layer is a perfect crystal with at most three molecules in its cell, on a flat face. So small a cell can space the heads unevenly, which overstates a layer's crowding. A real layer has disordered chains, domains and pinholes, and may rebuild the face, as thiolates do on Cu, Ag and Au by binding adatoms. The search started from the stated form of the head, with acidic protons free to move, so another form may be lower. No barrier to forming the layer, or to its falling apart, was calculated. The energies leave out the entropy that a gas loses on binding, and any solvent, so they don't by themselves say which density forms. ", "face": {"name": "bare β-Mo₂N(001), with an N-rich top layer", "made": "The slab was cut from the bulk crystal, with 4 atomic layers. The lowest 2 are held at the bulk's places. A wide search with a learned potential then found this form, in which the second layer's N have moved up into the top one. In rev-vdW-DF2, in our DFT code and a larger cell, it's 1.7 eV per nm² lower than the relaxed cut. It keeps the lattice constants of r²SCAN+rVV10, and was relaxed again in each layer's own cell.", "caveat": "In r²SCAN+rVV10 this slab can have weak magnetic moments, which may be an artefact of the functional. The values here are with no spin. A layer may bind the face as it was cut so much more strongly as to undo this form, which the search didn't try."}, "molecule": {"formula": "C₄H₁₀S", "smiles": "SCCCC", "R": "butyl"}, "equation": "R–SH → RS* + ½ H₂", "notation": "* marks what is on the face, and a negative energy is downhill from the clean face and the gas. A tilt is from the face's normal, and the thickness runs from the clean face's highest atom to each molecule's highest, both other than H, and is averaged over the cell's molecules. The change of work function is that of the vacuum level over the face, against that under the slab.", "layers": [{"molecules_per_nm²": 5.54, "area_per_molecule_Å²": 18.0, "molecules_in_the_cell": 1, "k_points": "10×10", "energy_of_the_equation_per_molecule_eV": {"rev-vdW-DF2": -1.85, "r²SCAN+rVV10": -1.94, "optB88-vdW": -1.98, "BEEF-vdW": -1.37}, "energy_per_area_in_rev-vdW-DF2_eV_per_nm²": -10.2, "change_of_work_function_eV": {"rev-vdW-DF2": -0.04, "r²SCAN+rVV10": 0.23, "optB88-vdW": 0.03, "BEEF-vdW": 0.15}, "work_function_of_the_clean_slab_eV": {"rev-vdW-DF2": 4.0, "r²SCAN+rVV10": 3.64, "optB88-vdW": 4.01, "BEEF-vdW": 3.96}, "tilt_of_each_tail_degrees": [25], "thickness_Å": 6.7, "gauche_bonds_within_the_cell's_tails": 0, "each_molecule's_bonds_to_the_face_Å": ["S–Mo 2.57, S–Mo 2.58"], "packings_relaxed_with_the_potential": 49, "DFT's_other_packings_above_it_eV_per_molecule": [0.0]}, {"molecules_per_nm²": 3.69, "area_per_molecule_Å²": 27.1, "molecules_in_the_cell": 2, "k_points": "5×7", "energy_of_the_equation_per_molecule_eV": {"rev-vdW-DF2": -1.91, "r²SCAN+rVV10": -2.04, "optB88-vdW": -2.02, "BEEF-vdW": -1.44}, "energy_per_area_in_rev-vdW-DF2_eV_per_nm²": -7.0, "change_of_work_function_eV": {"rev-vdW-DF2": -0.28, "r²SCAN+rVV10": -0.05, "optB88-vdW": -0.22, "BEEF-vdW": -0.1}, "work_function_of_the_clean_slab_eV": {"rev-vdW-DF2": 4.0, "r²SCAN+rVV10": 3.64, "optB88-vdW": 4.01, "BEEF-vdW": 3.96}, "tilt_of_each_tail_degrees": [36, 77], "thickness_Å": 5.1, "gauche_bonds_within_the_cell's_tails": 0, "each_molecule's_bonds_to_the_face_Å": ["S–Mo 2.54, S–Mo 2.65", "S–Mo 2.56, S–Mo 2.63"], "packings_relaxed_with_the_potential": 64, "DFT's_other_packings_above_it_eV_per_molecule": [0.21, 0.37]}], "between_the_densities": {"molecules_per_nm²_with_the_lowest_energy_per_molecule": {"rev-vdW-DF2": 3.69, "r²SCAN+rVV10": 3.69, "optB88-vdW": 3.69, "BEEF-vdW": 3.69}, "one_density_is_within_0.05_eV_of_the_lowest_in_every_method": true, "energy_of_each_added_molecule_eV": {"from 3.69 to 5.54 per nm²": {"rev-vdW-DF2": -1.7, "r²SCAN+rVV10": -1.7, "optB88-vdW": -1.9, "BEEF-vdW": -1.2}}, "note": "An added molecule's energy is a small difference between two layers, which magnifies their errors several times."}, "structure_of_one_layer": {"molecules_per_nm²": 5.54, "cell_Å": [[3.004, -3.004, 0.0], [3.004, 3.004, 0.0], [0.0, 0.0, 30.0]], "atoms_Å": ["Mo 3.00 0.00 1.00 held", "N 1.50 -1.50 1.11 held", "Mo 0.00 0.00 1.22 held", "Mo 1.50 1.50 2.97 held", "N 3.00 0.00 3.09 held", "Mo 1.50 -1.50 3.20 held", "Mo 3.03 3.00 5.04", "Mo 3.06 -0.02 5.13", "Mo 1.54 -1.69 7.06", "N 3.21 2.99 7.05", "Mo 1.54 1.66 7.05", "N 2.88 -0.02 7.17", "S 4.83 -0.04 9.24", "C 3.40 -0.09 10.37", "C 3.64 0.80 11.59", "C 2.57 0.63 12.67", "C 2.83 1.49 13.91", "H 3.29 -1.15 10.67", "H 2.48 0.20 9.83", "H 4.63 0.56 12.02", "H 3.69 1.85 11.26", "H 1.58 0.88 12.24", "H 2.52 -0.43 12.96", "H 3.79 1.23 14.38", "H 2.04 1.34 14.66", "H 2.86 2.56 13.66"]}, "run_times": ["rev-vdW-DF2 relaxation of a molecule in VASP, with the learned potential PET-MAD-S choosing the steps, 2 runs (15 atoms): 190 to 277 s each on 32 vCPUs (AMD EPYC).", "single points of a molecule in VASP, in rev-vdW-DF2, optB88-vdW, BEEF-vdW (15 atoms): 207 s on 32 vCPUs (Intel Xeon).", "single points of a molecule in VASP, in r²SCAN+rVV10 (15 atoms): 176 s on 32 vCPUs (Intel Xeon).", "rev-vdW-DF2 relaxation of a molecule in VASP, with the learned potential PET-MAD-S choosing the steps (2 atoms): 160 s on 8 vCPUs (AMD EPYC).", "single points of a molecule in VASP, in rev-vdW-DF2, optB88-vdW, BEEF-vdW (2 atoms): 206 s on 8 vCPUs (AMD EPYC).", "single points of a molecule in VASP, in r²SCAN+rVV10 (2 atoms): 183 s on 8 vCPUs (AMD EPYC).", "search over packings with the learned potential PET-MAD-S and D3 (26 atoms): 88 s on 16 vCPUs (AMD EPYC).", "rev-vdW-DF2 relaxation in VASP, with the learned potential PET-MAD-S choosing the steps, 6 runs (12 to 36 atoms): 362 to 3,914 s each on 16 vCPUs (AMD EPYC, Intel Xeon).", "single points in VASP, in rev-vdW-DF2, optB88-vdW, BEEF-vdW, 3 runs (12 to 36 atoms): 833 to 2,149 s each on 16 vCPUs (AMD EPYC, Intel Xeon).", "single points in VASP, in r²SCAN+rVV10, 4 runs (12 to 64 atoms): 758 to 3,860 s each on 32 vCPUs (AMD EPYC, Intel Xeon).", "single points in VASP, in rev-vdW-DF2, with spin (26 atoms): 566 s on 16 vCPUs (AMD EPYC).", "search over packings with the learned potential PET-MAD-S and D3 (64 atoms): 311 s on 32 vCPUs (AMD EPYC).", "rev-vdW-DF2 relaxation in VASP, with the learned potential PET-MAD-S choosing the steps, 3 runs (64 atoms): 1,104 to 4,086 s each on 32 vCPUs (AMD EPYC, Intel Xeon).", "single points in VASP, in rev-vdW-DF2, optB88-vdW, BEEF-vdW (64 atoms): 3,070 s on 32 vCPUs (Intel Xeon).", "single points in VASP, in rev-vdW-DF2, with spin (64 atoms): 1,062 s on 32 vCPUs (Intel Xeon)."]}